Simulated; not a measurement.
{"material": "Fm-3m ErAs(100) on F-43m SiC(110)", "family": "metals on semiconductors and insulators", "design": {"substrate": "SiC", "film": "ErAs", "fit": 1}, "method": "One abrupt interface between two stoichiometric slabs in vacuum, at 0 K, with the film strained to the substrate. Indices are on the axes of each space group's standard setting. Each crystal was relaxed beforehand in r²SCAN+rVV10 in VASP. The learned potential PET-MAD ranked its faces and endings, and with D3 chose the arrangement, and but for magnetic metals and some other magnets set the film's thinning and inner displacements and each slab's far face, which DFT holds as they are. r²SCAN+rVV10 in our DFT code (PAW, 480 eV, dipole correction) relaxed up to 6 Å on each side of the interface, and the same atoms of each slab alone, for up to three pairs of endings. The values are those of the pair with the highest work of separation less the cost of its two cuts, which is the potential's less what the bare slabs gain in DFT. Band edges are those of the unstrained bulk crystals in HSE06, plus any spin–orbit shift from r²SCAN in VASP, lined up by the atoms' potentials in each slab's middle, and followed to the interface along any field there.", "check_against_measurements": {"summary": "The barriers were compared with published measurements on 249 pairs, whatever face was measured and with a pair's two barriers related by its measured gap, and were 0.45 eV off for electrons and 0.53 for holes (root mean square), with the largest misses on wide gaps. Their differences between two substrates under one metal beat predicting none, though for electrons only narrowly without the gaps of over 5 eV, but those between two metals on one substrate didn't: they were 0.44 eV off against 0.38, though 70% of those measured at 0.2 eV or more had the right sign. The works were compared with those of 62 pairs, mostly from liquid drops on ceramics or glass and then raised by 28% (the median by which the solid metals' calculated surface energies exceed their liquids' measured surface tensions), and were 0.76 J/m² too high on average, most of all on nitrides, SiC and diamond, and their differences were worse than predicting none (1.04 against 0.54 J/m²). The dipole is unchecked. Where two metals' barriers were calculated to differ by 0.65 eV or more, the measured difference was typically a third of that, so a ranking of metals is the calculation's, and may not hold in real contacts. The 25 electron barriers that were calculated at 0.6 eV or less, with 1.5 eV or more for holes, were 0.5 eV too low on average. About a fifth of the library was added after this comparison: most of its magnets, ordered alloys and semimetals, every crystal of over 24 atoms, and those with Pr, Nd or a noble gas. Eleven electron barriers with those metals, seven of them Cr's, were then 0.77 eV off, or 0.43 without Cr on BN, which was 2.2 eV too low. Three more were stopped unfinished.", "properties": {"electron barrier": {"bar": "missed, with an error in a change of substrate of 0.63 eV, against a bar of 0.40 and 1.31 for predicting no change", "least_change_taken_as_resolved": "0.65 eV"}, "hole barrier": {"bar": "missed, with an error in a change of substrate of 0.80 eV, against a bar of 0.40 and 1.71 for predicting no change", "least_change_taken_as_resolved": "0.8 eV"}}, "failed": {"a barrier's change between two metals on one substrate": "an error of 0.44 eV, against a bar of 0.40 and 0.38 for predicting no change", "work of separation": "an error in a change of 1.04 J/m², against a bar of 0.45 and 0.54 for predicting no change"}}, "known_limit": "Against measurements of liquid metals on crystals with a gap, this method's works of separation did worse than predicting no change. They are those of ideal, clean faces, and can be many times the measured ones, above all on diamond, SiC and nitrides. Where our DFT code holds a lanthanide's 4f shell in the core, it uses pslibrary's PAW files with an added f projector. That projector was set by agreement with VASP, so a repeat in VASP isn't wholly independent. Our DFT code often warns that a k-mesh, which is shifted off Γ, lacks the crystal's symmetry. For 107 bulk crystals with that warning, the HSE06 gaps were within 0.1 eV of VASP's. Its effect on the slabs is untested.", "warnings": ["The 4f electrons of Er are held in the core, as for a trivalent atom, by pslibrary's PAW files with an added f projector that was set by agreement with VASP.", "Nothing tests how far the two crystals would react in time, or whether this interface could be grown. Other faces, endings or oxygen contents can give very different values."], "caution": "Some of these results are doubtful; see the notes after them.", "substrate": {"formula": "SiC", "space_group": "F-43m", "lattice_lengths_A": [4.35, 4.35, 4.35], "face": "(110)", "cells_in_the_ending": 1, "outer_planes_before_relaxing": "SiC, SiC at 1.5 Å", "on_the_relaxed_bare_face": "each element's outermost atom lies at a depth of 0.0 Å for C and 0.2 Å for Si", "hse06_gap_eV": 2.22, "r2scan_rvv10_gap_without_spin_orbit_coupling_eV": 1.68, "spin_orbit_coupling_included": false, "bare_ionisation_energy_eV": 6.72, "bare_electron_affinity_eV": 4.49}, "film": {"formula": "ErAs", "space_group": "Fm-3m", "lattice_lengths_A": [5.739, 5.739, 5.739], "face": "(100)", "cells_in_the_ending": 1, "outer_planes_before_relaxing": "ErAs, ErAs at 2.9 Å", "on_the_relaxed_bare_face": "each element's outermost atom lies at a depth of 0.0 Å for As and 0.2 Å for Er", "note": "The lattice lengths are the unstrained crystal's, and the bare levels the strained film's.", "bare_work_function_eV": 4.08}, "fit": "5 cells of ErAs(100) on 6 of SiC(110), with [031] along [001], in 80.3 Å² and 194 atoms; the film is strained by +1.7% and −4.1% in the plane and +0.6% along its normal", "values": {"electron_barrier_eV": 0.59, "hole_barrier_eV": 1.63, "work_of_separation_J_per_m2": 1.3, "shortest_distance_across_A": 2.05, "interface_dipole_eV": -1.0}, "standard_errors": {}, "definitions": {"electron_barrier_eV": "The substrate's conduction edge less the Fermi level.", "hole_barrier_eV": "The Fermi level less the substrate's valence edge.", "work_of_separation_J_per_m2": "The energy to part the interface into two relaxed slabs, with the film still strained.", "shortest_distance_across_A": "The shortest distance between an atom of the substrate and one of the film.", "interface_dipole_eV": "How far joining raises the film's levels against the substrate's, from where a common vacuum level puts them."}, "search": ["the learned potential PET-MAD, with D3's dispersion, relaxed 32 placings, and has a work of separation of 1.19 J/m² for this one", "SiC ends, before relaxing and in one cell of its face, in SiC, SiC at 1.5 Å", "ErAs ends, before relaxing and in one cell of its face, in ErAs, ErAs at 2.9 Å", "the potential has no spin, and was given Y in place of Er"], "other_endings": [], "bonding": "shortest distance across 2.05 Å (As–C, the film's atom first); contacts within 1.17 times their covalent radii and 0.7 Å of both atoms' shortest: As–C 1.2 per nm² at 2.05 Å, Er–C 6.2 per nm² at 2.40–2.76 Å, As–Si 3.7 per nm² at 2.57–2.65 Å, Er–Si 5.0 per nm² at 2.75–2.98 Å", "structure": {"cell_A": [[0.0, 8.701, 0.0], [-9.228, 0.0, 0.0], [0.0, 0.0, 44.8]], "symbols": "Si C Si C Si C Si C Si C Si C Si C Si C Si C Si C Si C Si C Si C Si C Si C Si C Si C Si C Si C Si C Si C Si C Si C Si C Si C Si C Si C Si C Si C Si C Si C Si C Si C Si C Si C Si C Si C Si C Si C Si C Si C Si C Si C Si C Si C Si C Si C Si C Si C Si C Si C Si C Si C Si C Si C Si C Si C Si C Si C Si C Si C Si C Si C Si C Si C Si C Si C Si C Si C Si C Si C Si C Er As Er As Er As Er As Er As Er As Er As Er As Er As Er As Er As Er As Er As Er As Er As Er As Er As Er As Er As Er As Er As Er As Er As Er As Er As", "substrate_atoms": 144, "positions_from_the_learned_potential_A": [[-4.62, 1.95, 7.16], [-6.15, 1.13, 6.92], [-6.15, 0.0, 8.39], [-4.62, 3.29, 8.43], [-4.62, 2.17, 10.0], [-6.15, 1.08, 9.97], [-6.15, 0.0, 11.51], [-4.62, 3.27, 11.52], [-4.61, 2.18, 13.05], [-6.15, 1.09, 13.05], [-6.15, 0.0, 14.59], [-4.61, 3.26, 14.59], [-4.61, 2.18, 16.13], [-6.15, 1.09, 16.13], [-6.15, 0.0, 17.67], [-4.61, 3.26, 17.67], [-4.61, 2.17, 19.19], [-6.15, 1.09, 19.2], [-6.15, 8.7, 20.73], [-4.62, 3.26, 20.73], [-4.61, 2.17, 22.28], [-6.15, 1.12, 22.26], [-6.23, 0.07, 23.77], [-4.63, 3.27, 23.77], [-4.62, 6.3, 7.16], [-6.15, 5.48, 6.92], [-6.15, 4.35, 8.39], [-4.62, 7.64, 8.43], [-4.62, 6.52, 10.0], [-6.15, 5.43, 9.97], [-6.15, 4.35, 11.51], [-4.62, 7.62, 11.52], [-4.61, 6.53, 13.05], [-6.15, 5.44, 13.05], [-6.15, 4.35, 14.59], [-4.61, 7.61, 14.59], [-4.61, 6.53, 16.13], [-6.15, 5.44, 16.13], [-6.15, 4.35, 17.67], [-4.61, 7.61, 17.67], [-4.61, 6.53, 19.21], [-6.15, 5.45, 19.19], [-6.16, 4.35, 20.69], [-4.6, 7.62, 20.77], [-4.6, 6.53, 22.33], [-6.16, 5.5, 22.24], [-6.15, 4.14, 23.44], [-4.67, 7.73, 23.87], [-1.54, 1.95, 7.16], [-3.08, 1.13, 6.92], [-3.08, 0.0, 8.39], [-1.54, 3.29, 8.43], [-1.54, 2.17, 10.0], [-3.08, 1.08, 9.97], [-3.08, 0.0, 11.51], [-1.54, 3.27, 11.52], [-1.54, 2.18, 13.05], [-3.08, 1.09, 13.05], [-3.08, 0.0, 14.59], [-1.54, 3.26, 14.59], [-1.54, 2.18, 16.13], [-3.08, 1.09, 16.13], [-3.08, 0.0, 17.67], [-1.54, 3.26, 17.67], [-1.54, 2.18, 19.2], [-3.08, 1.09, 19.19], [-3.06, 0.0, 20.72], [-1.53, 3.27, 20.73], [-1.5, 2.18, 22.29], [-3.06, 1.11, 22.24], [-3.01, 8.62, 23.68], [-1.4, 3.27, 23.77], [-1.54, 6.3, 7.16], [-3.08, 5.48, 6.92], [-3.08, 4.35, 8.39], [-1.54, 7.64, 8.43], [-1.54, 6.52, 10.0], [-3.08, 5.43, 9.97], [-3.08, 4.35, 11.51], [-1.54, 7.62, 11.52], [-1.54, 6.53, 13.05], [-3.08, 5.44, 13.05], [-3.08, 4.35, 14.59], [-1.54, 7.61, 14.59], [-1.54, 6.53, 16.13], [-3.08, 5.44, 16.13], [-3.08, 4.35, 17.67], [-1.54, 7.61, 17.67], [-1.54, 6.52, 19.19], [-3.08, 5.43, 19.22], [-3.09, 4.34, 20.76], [-1.55, 7.6, 20.72], [-1.57, 6.49, 22.26], [-3.09, 5.4, 22.36], [-3.03, 4.11, 23.83], [-1.6, 7.48, 23.77], [-7.69, 1.95, 7.16], [-0.0, 1.13, 6.92], [-0.0, 0.0, 8.39], [-7.69, 3.29, 8.43], [-7.69, 2.17, 10.0], [-0.0, 1.08, 9.97], [-0.0, 0.0, 11.51], [-7.69, 3.27, 11.52], [-7.69, 2.18, 13.05], [0.0, 1.09, 13.05], [-9.23, 0.0, 14.59], [-7.69, 3.26, 14.59], [-7.69, 2.18, 16.13], [-9.23, 1.09, 16.13], [-9.23, 0.0, 17.67], [-7.69, 3.26, 17.67], [-7.69, 2.17, 19.2], [-0.0, 1.08, 19.21], [-0.01, 8.68, 20.75], [-7.69, 3.25, 20.73], [-7.72, 2.15, 22.28], [-0.02, 1.05, 22.33], [-0.1, 8.51, 23.8], [-7.69, 3.28, 23.75], [-7.69, 6.3, 7.16], [-0.0, 5.48, 6.92], [-0.0, 4.35, 8.39], [-7.69, 7.64, 8.43], [-7.69, 6.52, 10.0], [-0.0, 5.43, 9.97], [-0.0, 4.35, 11.51], [-7.69, 7.62, 11.52], [-7.69, 6.53, 13.05], [0.0, 5.44, 13.05], [-9.23, 4.35, 14.59], [-7.69, 7.61, 14.59], [-7.69, 6.53, 16.13], [-9.23, 5.44, 16.13], [-9.23, 4.35, 17.67], [-7.69, 7.61, 17.67], [-7.69, 6.54, 19.2], [-9.22, 5.44, 19.2], [-9.22, 4.35, 20.72], [-7.68, 7.63, 20.74], [-7.68, 6.59, 22.32], [-9.2, 5.51, 22.24], [-9.16, 4.33, 23.64], [-7.69, 7.69, 23.83], [-0.04, 2.59, 37.72], [-6.5, 1.71, 37.88], [-6.5, 1.71, 34.91], [-0.04, 2.58, 34.88], [-0.04, 2.58, 31.98], [-6.5, 1.71, 31.98], [-6.51, 1.67, 29.05], [-0.03, 2.58, 29.03], [-0.03, 2.58, 25.91], [-6.47, 1.49, 26.0], [-5.58, 4.33, 37.72], [-2.81, 3.45, 37.88], [-2.81, 3.45, 34.91], [-5.58, 4.32, 34.88], [-5.58, 4.32, 31.98], [-2.81, 3.45, 31.98], [-2.79, 3.49, 29.11], [-5.61, 4.31, 29.04], [-5.59, 4.15, 26.21], [-2.82, 3.6, 26.35], [-7.43, 7.81, 37.72], [-4.66, 6.94, 37.88], [-4.65, 6.93, 34.91], [-7.43, 7.8, 34.88], [-7.42, 7.8, 31.98], [-4.66, 6.93, 31.98], [-4.66, 6.93, 29.09], [-7.41, 7.76, 29.13], [-7.48, 7.68, 26.27], [-4.68, 6.81, 25.72], [-3.73, 0.85, 37.72], [-0.96, 8.68, 37.88], [-0.96, 8.67, 34.91], [-3.73, 0.84, 34.88], [-3.73, 0.84, 31.98], [-0.96, 8.67, 31.98], [-0.93, 8.7, 29.1], [-3.72, 0.85, 29.08], [-3.74, 0.92, 26.26], [-0.88, 0.09, 26.27], [-1.89, 6.07, 37.72], [-8.35, 5.19, 37.88], [-8.35, 5.19, 34.91], [-1.89, 6.06, 34.88], [-1.89, 6.06, 31.98], [-8.35, 5.19, 31.98], [-8.4, 5.17, 29.05], [-1.91, 6.12, 29.04], [-1.87, 6.2, 26.06], [-8.47, 5.17, 26.08]], "relaxed_positions_A": [[-4.62, 1.95, 7.16], [-6.15, 1.13, 6.92], [-6.15, 0.0, 8.39], [-4.62, 3.29, 8.43], [-4.62, 2.17, 10.0], [-6.15, 1.08, 9.97], [-6.15, 0.0, 11.51], [-4.62, 3.27, 11.52], [-4.61, 2.18, 13.05], [-6.15, 1.09, 13.05], [-6.15, 0.0, 14.59], [-4.61, 3.26, 14.59], [-4.61, 2.18, 16.13], [-6.15, 1.09, 16.13], [-6.15, 0.0, 17.67], [-4.61, 3.26, 17.67], [-4.61, 2.17, 19.2], [-6.15, 1.09, 19.21], [-6.15, 8.7, 20.74], [-4.62, 3.25, 20.74], [-4.6, 2.16, 22.31], [-6.15, 1.12, 22.27], [-6.21, 0.04, 23.76], [-4.64, 3.26, 23.82], [-4.62, 6.3, 7.16], [-6.15, 5.48, 6.92], [-6.15, 4.35, 8.39], [-4.62, 7.64, 8.43], [-4.62, 6.52, 10.0], [-6.15, 5.43, 9.97], [-6.15, 4.35, 11.51], [-4.62, 7.62, 11.52], [-4.61, 6.53, 13.05], [-6.15, 5.44, 13.05], [-6.15, 4.35, 14.59], [-4.61, 7.61, 14.59], [-4.61, 6.53, 16.13], [-6.15, 5.44, 16.13], [-6.15, 4.35, 17.67], [-4.61, 7.61, 17.67], [-4.61, 6.53, 19.22], [-6.15, 5.45, 19.2], [-6.16, 4.34, 20.71], [-4.61, 7.62, 20.77], [-4.61, 6.53, 22.34], [-6.16, 5.49, 22.27], [-6.17, 4.14, 23.47], [-4.66, 7.72, 23.85], [-1.54, 1.95, 7.16], [-3.08, 1.13, 6.92], [-3.08, 0.0, 8.39], [-1.54, 3.29, 8.43], [-1.54, 2.17, 10.0], [-3.08, 1.08, 9.97], [-3.08, 0.0, 11.51], [-1.54, 3.27, 11.52], [-1.54, 2.18, 13.05], [-3.08, 1.09, 13.05], [-3.08, 0.0, 14.59], [-1.54, 3.26, 14.59], [-1.54, 2.18, 16.13], [-3.08, 1.09, 16.13], [-3.08, 0.0, 17.67], [-1.54, 3.26, 17.67], [-1.54, 2.18, 19.21], [-3.08, 1.09, 19.2], [-3.07, 0.01, 20.74], [-1.53, 3.27, 20.74], [-1.5, 2.18, 22.3], [-3.06, 1.11, 22.27], [-3.0, 8.65, 23.78], [-1.41, 3.27, 23.79], [-1.54, 6.3, 7.16], [-3.08, 5.48, 6.92], [-3.08, 4.35, 8.39], [-1.54, 7.64, 8.43], [-1.54, 6.52, 10.0], [-3.08, 5.43, 9.97], [-3.08, 4.35, 11.51], [-1.54, 7.62, 11.52], [-1.54, 6.53, 13.05], [-3.08, 5.44, 13.05], [-3.08, 4.35, 14.59], [-1.54, 7.61, 14.59], [-1.54, 6.53, 16.13], [-3.08, 5.44, 16.13], [-3.08, 4.35, 17.67], [-1.54, 7.61, 17.67], [-1.54, 6.52, 19.2], [-3.08, 5.43, 19.22], [-3.08, 4.34, 20.76], [-1.55, 7.6, 20.73], [-1.56, 6.49, 22.26], [-3.1, 5.41, 22.35], [-3.03, 4.14, 23.8], [-1.58, 7.47, 23.77], [-7.69, 1.95, 7.16], [-0.0, 1.13, 6.92], [-0.0, 0.0, 8.39], [-7.69, 3.29, 8.43], [-7.69, 2.17, 10.0], [-0.0, 1.08, 9.97], [-0.0, 0.0, 11.51], [-7.69, 3.27, 11.52], [-7.69, 2.18, 13.05], [0.0, 1.09, 13.05], [-9.23, 0.0, 14.59], [-7.69, 3.26, 14.59], [-7.69, 2.18, 16.13], [-9.23, 1.09, 16.13], [-9.23, 0.0, 17.67], [-7.69, 3.26, 17.67], [-7.69, 2.17, 19.2], [-0.0, 1.08, 19.21], [-0.01, 8.68, 20.75], [-7.7, 3.25, 20.73], [-7.72, 2.14, 22.29], [-0.02, 1.05, 22.33], [-0.1, 8.51, 23.8], [-7.71, 3.26, 23.76], [-7.69, 6.3, 7.16], [-0.0, 5.48, 6.92], [-0.0, 4.35, 8.39], [-7.69, 7.64, 8.43], [-7.69, 6.52, 10.0], [-0.0, 5.43, 9.97], [-0.0, 4.35, 11.51], [-7.69, 7.62, 11.52], [-7.69, 6.53, 13.05], [0.0, 5.44, 13.05], [-9.23, 4.35, 14.59], [-7.69, 7.61, 14.59], [-7.69, 6.53, 16.13], [-9.23, 5.44, 16.13], [-9.23, 4.35, 17.67], [-7.69, 7.61, 17.67], [-7.69, 6.53, 19.21], [-9.23, 5.44, 19.2], [-9.22, 4.35, 20.73], [-7.68, 7.62, 20.75], [-7.69, 6.58, 22.33], [-9.21, 5.49, 22.25], [-9.17, 4.33, 23.67], [-7.69, 7.68, 23.84], [-0.06, 2.64, 37.62], [-6.51, 1.77, 37.78], [-6.51, 1.76, 34.81], [-0.05, 2.63, 34.78], [-0.05, 2.63, 31.88], [-6.51, 1.76, 31.88], [-6.54, 1.71, 29.0], [-0.04, 2.63, 29.0], [-0.03, 2.63, 25.95], [-6.5, 1.51, 26.05], [-5.59, 4.38, 37.62], [-2.82, 3.51, 37.78], [-2.82, 3.5, 34.81], [-5.59, 4.37, 34.78], [-5.59, 4.37, 31.88], [-2.82, 3.5, 31.88], [-2.8, 3.53, 29.06], [-5.62, 4.36, 28.99], [-5.55, 4.17, 26.21], [-2.79, 3.7, 26.32], [-7.44, 7.86, 37.62], [-4.67, 6.99, 37.78], [-4.67, 6.98, 34.81], [-7.44, 7.86, 34.78], [-7.44, 7.85, 31.88], [-4.67, 6.98, 31.88], [-4.67, 6.99, 29.06], [-7.42, 7.8, 29.07], [-7.52, 7.72, 26.23], [-4.71, 6.83, 25.7], [-3.75, 0.9, 37.62], [-0.98, 8.73, 37.78], [-0.97, 8.72, 34.81], [-3.75, 0.89, 34.78], [-3.75, 0.89, 31.88], [-0.98, 8.72, 31.88], [-0.96, 8.74, 29.04], [-3.72, 0.89, 29.01], [-3.75, 1.02, 26.2], [-0.91, 0.16, 26.26], [-1.9, 6.12, 37.62], [-8.36, 5.25, 37.78], [-8.36, 5.24, 34.81], [-1.9, 6.11, 34.78], [-1.9, 6.11, 31.88], [-8.36, 5.24, 31.88], [-8.4, 5.21, 29.0], [-1.92, 6.16, 28.99], [-1.87, 6.28, 26.04], [-8.47, 5.2, 26.06]], "largest_force_eV_per_A": 0.035}, "notes_on_the_results": {"warnings": ["Alone, the slab of SiC has states deep in its gap, as a face that isn't fully reconstructed does. Its bare levels, the dipole and the work may therefore be far from a real surface's, and so may the line-up where the crystals hardly bond.", "ErAs has few states at its Fermi level, which its faces, strain or doping can therefore move, and it's calculated without spin–orbit coupling."]}, "run_times": ["structure search with the learned potential PET-MAD and D3 (194 atoms): 706 s on 16 vCPUs (AMD EPYC).", "r²SCAN+rVV10 potentials and edges of a bulk crystal in our DFT code (2 atoms): 6 s on 16 vCPUs (Intel Xeon).", "HSE06 band edges of a bulk crystal in our DFT code (2 atoms): 8 s on 16 vCPUs (Intel Xeon).", "r²SCAN+rVV10 relaxation of a slab in our DFT code, 3 runs (50 to 194 atoms): 56 to 392 s each on 16 vCPUs (AMD EPYC, Intel Xeon).", "r²SCAN+rVV10 single point of a slab in our DFT code (194 atoms): 565 s on 60 vCPUs (Intel Xeon).", "r²SCAN+rVV10 single point of a slab in our DFT code, 2 runs (50 to 144 atoms): 86 to 483 s each on 16 vCPUs (AMD EPYC, Intel Xeon)."]}